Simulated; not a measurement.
{"series": "Adsorption of single atoms on bare β-Ga₂O₃(010)", "what_changes": "the element", "about": "These values are gathered from the members' own records, and the series may have further members that aren't given here. A pair of members is compared in the methods that have both. The methods disagree on it if two put it in opposite orders, each by more than any stated margin, and it's otherwise too close to tell if one is within that margin. Signs are counted likewise. A percentage is null where the mean size is within the margin. Agreement between methods doesn't show that they're right.", "quantities": [{"quantity": "adsorption energy, in eV", "methods_and_checks": ["Plane-wave PAW DFT, with one adsorbate in a periodic slab's cell. A learned potential proposed the poses, r²SCAN+rVV10 relaxed the best, and the other functionals took its lowest structure, which they relaxed again on metals and left as it was elsewhere, so another form may be lower in them. Each value is for the lowest structure found in which the adsorbate stays whole, counted from the clean slab and the free adsorbate, and is negative for binding. A member that reacted in every start, or in effect in its lowest structure, is missing. Reactions weren't searched for and no barrier was calculated, so a member with no remark on a lower product may be only metastable too. Members can also differ in their cell, as each one's coverage shows, and unlike surfaces in their slab's thickness and in how fully they're ended."], "members": [{"member": "H", "note": "0.7 per nm²; H bonded to the surface's O at 1.05 Å; counted from a metastable form of the clean slab; on a denser k-mesh than usual; this state may have a partly filled band, so its energy may depend more than usual on the coverage; its class is unchecked against measurements; its own record has a doubt", "r²SCAN+rVV10": -2.49, "rev-vdW-DF2": -2.89, "RPBE-D3": -2.57}, {"member": "N", "note": "0.7 per nm²; N bonded to the surface's O at 1.33 Å, with 2 Ga–O bonds of the slab opened; counted from a metastable form of the clean slab; its class is unchecked against measurements", "r²SCAN+rVV10": -2.31, "rev-vdW-DF2": -2.69, "RPBE-D3": -2.49, "HSE06-D3": -2.37, "ωB97M-V": -2.16}, {"member": "O", "note": "0.7 per nm²; O bonded to the surface's Ga at 1.93 Å; counted from a metastable form of the clean slab; on a denser k-mesh than usual; this state may have a partly filled band, so its energy may depend more than usual on the coverage; its class is unchecked against measurements; its own record has a doubt", "r²SCAN+rVV10": -2.89, "rev-vdW-DF2": -3.11, "RPBE-D3": -2.83}, {"member": "F", "note": "0.7 per nm²; F bonded to the surface's Ga at 1.93 Å; counted from a metastable form of the clean slab; on a denser k-mesh than usual; this state may have a partly filled band, so its energy may depend more than usual on the coverage; its class is unchecked against measurements; its own record has a doubt", "r²SCAN+rVV10": -4.02, "rev-vdW-DF2": -4.15, "RPBE-D3": -3.82}, {"member": "Cl", "note": "0.7 per nm²; Cl bonded to the surface's Ga at 2.34 Å; counted from a metastable form of the clean slab; on a denser k-mesh than usual; this state may have a partly filled band, so its energy may depend more than usual on the coverage; its class is unchecked against measurements; its own record has a doubt", "r²SCAN+rVV10": -2.77, "rev-vdW-DF2": -2.73, "RPBE-D3": -2.56}], "agreement": {"margin": 0.05, "all methods": {"on_each_member's_sign": {"agree": 5, "disagree": 0}, "on_each_pair's_order": {"agree": 8, "disagree": 1, "too_close_to_tell": 1}}, "rev-vdW-DF2 against r²SCAN+rVV10": {"on_each_member's_sign": {"agree": 5, "disagree": 0}, "on_each_pair's_order": {"agree": 8, "disagree": 1, "too_close_to_tell": 1}, "mean_difference": -0.218, "mean_absolute_difference_as_percent_of_the_mean_size": 8.1, "mean_absolute_difference_in_changes_between_members_as_percent_of_their_mean_size": 29.6}, "RPBE-D3 against r²SCAN+rVV10": {"on_each_member's_sign": {"agree": 5, "disagree": 0}, "on_each_pair's_order": {"agree": 9, "disagree": 0, "too_close_to_tell": 1}, "mean_difference": 0.042, "mean_absolute_difference_as_percent_of_the_mean_size": 5.0, "mean_absolute_difference_in_changes_between_members_as_percent_of_their_mean_size": 27.7}}}]}